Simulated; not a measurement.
{"material": "P-4m2 Si₃Ge(112) [diamond structure (110)] on Fm-3m PrN(100)", "family": "junctions of semiconductors and insulators", "design": {"substrate": "PrN", "film": "Si3Ge", "fit": 1}, "method": "One abrupt interface between two stoichiometric slabs in vacuum, at 0 K, with the film strained to the substrate. Indices are on the axes of each space group's standard setting. Each crystal was relaxed beforehand in r²SCAN+rVV10 in VASP. The learned potential PET-MAD ranked its faces and endings, and with D3 chose the arrangement, and but for magnetic metals and some other magnets set the film's thinning and inner displacements and each slab's far face, which DFT holds as they are. r²SCAN+rVV10 in our DFT code (PAW, 480 eV, dipole correction) relaxed up to 6 Å on each side of the interface, and the same atoms of each slab alone, for up to three pairs of endings. The values are those of the pair with the highest work of separation less the cost of its two cuts, which is the potential's less what the bare slabs gain in DFT. Band edges are those of the unstrained bulk crystals in HSE06, plus any spin–orbit shift from r²SCAN in VASP, lined up by the atoms' potentials in each slab's middle, and followed to the interface along any field there.", "check_against_measurements": {"summary": "The valence offsets were compared with published measurements on 103 pairs, whatever face was measured, and the conduction offsets on 40, many of them derived from measured gaps. They were 0.91 and 0.93 eV off (root mean square). Half of the valence offsets were within 0.38 eV, but 19 missed by over 1 eV, and the worst by 3.9 eV. Sorted afterwards, those with a face that is said to be made neutral by a partly filled plane, or with a warning of a field, did no better than predicting no change, and those with a gap of over 6 eV were about 1.2 eV off. The work and the dipole are unchecked. About a fifth of the library was added after this comparison: most of its magnets, ordered alloys and semimetals, every crystal of over 24 atoms, and those with Pr, Nd or a noble gas.", "properties": {"valence offset": {"bar": "missed, with a mean error in a change of 0.92 eV, against a bar of 0.35 and 1.76 for predicting no change", "least_change_taken_as_resolved": "0.95 eV"}, "conduction offset": {"bar": "missed, with a mean error in a change of 0.70 eV, against a bar of 0.35 and 1.42 for predicting no change", "least_change_taken_as_resolved": "0.95 eV"}}}, "warnings": ["The 4f electrons of Pr are held in the core, as for a trivalent atom, by pslibrary's PAW files with an added f projector that was set by agreement with VASP.", "In real PrN, 4f levels can lie inside this gap, which may then be narrower, and neither code has them.", "Si₃Ge is a small ordered cell, which stands for a crystal whose mixed atoms are usually disordered. Its gap and band edges may differ from a random one's by a few tenths of an eV.", "Nothing tests how far the two crystals would react in time, or whether this interface could be grown. Other faces, endings or oxygen contents can give very different values."], "caution": "Some of these results are doubtful; see the notes after them.", "substrate": {"formula": "PrN", "space_group": "Fm-3m", "lattice_lengths_A": [5.202, 5.202, 5.202], "face": "(100)", "cells_in_the_ending": 1, "outer_planes_before_relaxing": "PrN, PrN at 2.6 Å", "on_the_relaxed_bare_face": "each element's outermost atom lies at a depth of 0.0 Å for Pr and 0.1 Å for N", "hse06_gap_eV": 0.42, "r2scan_rvv10_gap_without_spin_orbit_coupling_eV": 0.06, "spin_orbit_coupling_included": true, "bare_ionisation_energy_eV": 3.58, "bare_electron_affinity_eV": 3.16}, "film": {"formula": "Si3Ge", "space_group": "P-4m2", "lattice_lengths_A": [3.868, 3.868, 5.496], "face": "(112)", "cells_in_the_ending": 1, "outer_planes_before_relaxing": "Si₃Ge, Si₃Ge at 2.0 Å", "on_the_relaxed_bare_face": "each element's outermost atom lies at a depth of 0.0 Å for Ge and 0.2 Å for Si", "note": "The lattice lengths are the unstrained crystal's, and the bare levels the strained film's.", "hse06_gap_eV": 0.82, "r2scan_rvv10_gap_without_spin_orbit_coupling_eV": 0.47, "spin_orbit_coupling_included": true, "bare_ionisation_energy_eV": 5.24, "bare_electron_affinity_eV": 4.42}, "fit": "2 cells of Si₃Ge(112) on 6 of PrN(100), with [1-10] along [001], in 81.2 Å² and 212 atoms; the film is strained by +0.6% and −4.9% in the plane and +1.9% along its normal", "values": {"valence_offset_eV": 0.51, "conduction_offset_eV": 0.92, "work_of_separation_J_per_m2": 1.41, "shortest_distance_across_A": 1.74, "interface_dipole_eV": 2.17, "alignment": "a broken gap (type III), with the lower conduction edge in PrN and the higher valence edge in Si₃Ge"}, "standard_errors": {"valence_offset_eV": 0.2, "conduction_offset_eV": 0.2, "interface_dipole_eV": 0.2}, "definitions": {"valence_offset_eV": "The film's valence edge less the substrate's.", "conduction_offset_eV": "The film's conduction edge less the substrate's.", "work_of_separation_J_per_m2": "The energy to part the interface into two relaxed slabs, with the film still strained.", "shortest_distance_across_A": "The shortest distance between an atom of the substrate and one of the film.", "interface_dipole_eV": "How far joining raises the film's levels against the substrate's, from where a common vacuum level puts them.", "standard_errors": "Rough allowances for tied endings, a field in a slab, charge in r²SCAN's bands or a semimetal's gap on the k-mesh. They aren't statistical, and leave out the method's own error."}, "search": ["the learned potential PET-MAD, with D3's dispersion, relaxed 32 placings, and has a work of separation of 1.45 J/m² for this one", "PrN ends, before relaxing and in one cell of its face, in PrN, PrN at 2.6 Å", "Si₃Ge ends, before relaxing and in one cell of its face, in Si₃Ge, Si₃Ge at 2.0 Å", "Si₃Ge's indices are on its ordered cell's axes, and its (112) is the (110) face of its parent diamond structure", "the far face of Si₃Ge, away from the interface, is capped with hydrogen, which the count of atoms includes", "the potential has no spin, and was given La in place of Pr"], "other_endings": [], "bonding": "shortest distance across 1.74 Å (Si–N, the film's atom first); contacts within 1.17 times their covalent radii and 0.7 Å of both atoms' shortest: Si–N 1.2 per nm² at 1.74 Å, Ge–N 1.2 per nm² at 1.96 Å, Ge–Pr 1.2 per nm² at 3.09 Å, Si–Pr 9.9 per nm² at 3.25–3.53 Å", "structure": {"cell_A": [[3.679, 3.679, 0.0], [-11.036, 11.036, 0.0], [0.0, 0.0, 60.48]], "symbols": "Pr N Pr N Pr N Pr N Pr N Pr N Pr N Pr N Pr N Pr N Pr N Pr N Pr N Pr N Pr N Pr N Pr N Pr N Pr N Pr N Pr N Pr N Pr N Pr N Pr N Pr N Pr N Pr N Pr N Pr N Pr N Pr N Pr N Pr N Pr N Pr N Pr N Pr N Pr N Pr N Pr N Pr N Pr N Pr N Pr N Pr N Pr N Pr N Pr N Pr N Pr N Pr N Pr N Pr N Si Ge Si Si Si Ge Si Si Si Ge Si Si Si Ge Si Si Si Ge Si Si Si Ge Si Si Si Ge Si Si Si Ge Si Si Si Ge Si Si Si Ge Si Si Si Ge Si Si Si Ge Si Si H H H H Si Ge Si Si Si Ge Si Si Si Ge Si Si Si Ge Si Si Si Ge Si Si Si Ge Si Si Si Ge Si Si Si Ge Si Si Si Ge Si Si Si Ge Si Si Si Ge Si Si Si Ge Si Si H H H H", "substrate_atoms": 108, "positions_from_the_learned_potential_A": [[-7.36, 7.36, 6.93], [-5.52, 9.19, 7.04], [-5.52, 9.2, 9.49], [-3.68, 11.04, 9.4], [-3.68, 11.04, 12.13], [-5.52, 9.2, 12.13], [-5.52, 9.2, 14.73], [-7.36, 11.04, 14.73], [-7.36, 7.36, 17.33], [-5.52, 9.2, 17.33], [-5.52, 9.2, 19.93], [-3.68, 7.36, 19.93], [-7.36, 7.36, 22.53], [-5.52, 9.2, 22.53], [-5.56, 9.21, 25.13], [-3.65, 10.98, 25.14], [-3.84, 11.1, 27.7], [-5.55, 9.18, 27.52], [-7.36, 11.04, 6.93], [-5.52, 12.87, 7.04], [-9.2, 9.2, 9.49], [-7.36, 11.04, 9.4], [-7.36, 11.04, 12.13], [-5.52, 12.88, 12.13], [-9.2, 9.2, 14.73], [0.0, 0.0, 14.73], [-7.36, 11.04, 17.33], [-9.2, 9.2, 17.33], [-9.2, 9.2, 19.93], [-7.36, 7.36, 19.93], [-7.36, 11.04, 22.53], [-9.2, 9.2, 22.53], [-9.22, 9.22, 25.1], [-7.36, 11.04, 25.1], [-7.33, 11.03, 27.94], [-5.52, 12.86, 27.48], [-3.68, 3.68, 6.93], [-1.84, 5.51, 7.04], [-1.84, 5.52, 9.49], [-0.0, 7.36, 9.4], [-0.0, 7.36, 12.13], [-1.84, 5.52, 12.13], [-1.84, 5.52, 14.73], [-3.68, 7.36, 14.73], [-3.68, 3.68, 17.33], [-1.84, 5.52, 17.33], [-1.84, 5.52, 19.93], [-0.0, 3.68, 19.93], [-3.68, 3.68, 22.53], [-1.84, 5.52, 22.53], [-1.83, 5.51, 25.2], [-0.01, 7.35, 25.28], [-3.64, 3.68, 27.8], [-2.01, 5.51, 27.58], [-3.68, 7.36, 6.93], [-1.84, 9.19, 7.04], [-5.52, 5.52, 9.49], [-3.68, 7.36, 9.4], [-3.68, 7.36, 12.13], [-1.84, 9.2, 12.13], [-1.84, 9.2, 14.73], [-3.68, 11.04, 14.73], [-3.68, 7.36, 17.33], [-5.52, 5.52, 17.33], [-1.84, 9.2, 19.93], [-0.0, 7.36, 19.93], [-3.68, 7.36, 22.53], [-1.84, 9.2, 22.53], [-1.86, 9.19, 25.14], [-3.69, 7.36, 25.24], [-3.77, 7.37, 27.78], [-1.85, 9.17, 27.85], [-11.03, 11.04, 6.93], [-9.2, 12.87, 7.04], [-9.2, 12.88, 9.49], [3.68, 3.68, 9.4], [3.68, 3.68, 12.13], [1.84, 1.84, 12.13], [1.84, 1.84, 14.73], [-0.0, 3.68, 14.73], [0.0, 0.0, 17.33], [1.84, 1.84, 17.33], [1.84, 1.84, 19.93], [-7.36, 11.04, 19.93], [0.0, 0.0, 22.53], [1.84, 1.84, 22.53], [-9.16, 12.86, 25.19], [-0.0, 0.04, 25.19], [-10.88, 10.97, 27.84], [-9.15, 12.9, 27.61], [0.0, 3.68, 6.93], [1.84, 5.51, 7.04], [-1.84, 1.84, 9.49], [-0.0, 3.68, 9.4], [-0.0, 3.68, 12.13], [1.84, 5.52, 12.13], [1.84, 5.52, 14.73], [-0.0, 7.36, 14.73], [-0.0, 3.68, 17.33], [-1.84, 1.84, 17.33], [1.84, 5.52, 19.93], [3.68, 3.68, 19.93], [-0.0, 3.68, 22.53], [1.84, 5.52, 22.53], [-1.79, 1.82, 25.18], [0.01, 3.69, 25.26], [0.11, 3.67, 27.84], [-1.76, 1.77, 27.78], [-8.21, 10.85, 52.38], [-5.9, 10.35, 52.37], [-8.67, 13.14, 52.35], [-5.46, 8.02, 52.34], [-7.76, 14.06, 50.4], [-9.11, 9.9, 50.4], [-6.37, 7.15, 50.38], [-4.99, 11.25, 50.37], [-5.47, 8.08, 48.43], [-8.67, 13.11, 48.42], [-5.91, 10.37, 48.41], [-8.2, 10.8, 48.4], [-5.02, 11.31, 46.45], [-6.38, 7.13, 46.45], [-9.13, 9.92, 46.44], [-7.74, 14.01, 46.43], [-8.23, 10.84, 44.48], [-5.91, 10.35, 44.47], [-8.66, 13.13, 44.46], [-5.44, 8.02, 44.46], [-7.76, 14.05, 42.5], [-9.12, 9.88, 42.5], [-6.35, 7.15, 42.49], [-4.97, 11.24, 42.48], [-5.46, 8.07, 40.53], [-8.66, 13.09, 40.52], [-5.89, 10.36, 40.51], [-8.18, 10.77, 40.5], [-4.99, 11.28, 38.55], [-6.35, 7.11, 38.54], [-9.1, 9.89, 38.54], [-7.72, 13.98, 38.53], [-8.2, 10.82, 36.57], [-5.89, 10.32, 36.57], [-8.63, 13.1, 36.56], [-5.41, 8.0, 36.55], [-7.72, 14.06, 34.66], [-9.05, 9.97, 34.54], [-6.26, 7.17, 34.52], [-4.9, 11.3, 34.57], [-5.29, 8.17, 32.53], [-8.62, 13.32, 32.62], [-5.78, 10.49, 32.57], [-8.09, 10.98, 32.55], [-5.25, 11.63, 30.57], [-1.59, 1.95, 29.72], [-9.15, 10.34, 30.61], [3.36, 3.99, 31.12], [-8.89, 10.18, 53.53], [-5.19, 11.02, 53.55], [-8.04, 13.81, 53.53], [-6.12, 7.36, 53.51], [-2.69, 5.33, 52.38], [-0.38, 4.83, 52.37], [-3.16, 7.62, 52.35], [0.06, 2.51, 52.34], [-2.25, 8.54, 50.4], [-3.6, 4.39, 50.4], [-0.85, 1.63, 50.38], [0.53, 5.73, 50.37], [0.05, 2.56, 48.43], [-3.15, 7.6, 48.42], [-0.39, 4.85, 48.41], [-2.68, 5.28, 48.4], [0.5, 5.79, 46.45], [-0.86, 1.62, 46.45], [-3.61, 4.4, 46.44], [-2.22, 8.49, 46.43], [-2.71, 5.32, 44.48], [-0.39, 4.83, 44.47], [-3.14, 7.61, 44.46], [0.08, 2.51, 44.46], [-2.25, 8.54, 42.5], [-3.61, 4.36, 42.5], [-0.84, 1.63, 42.49], [0.55, 5.72, 42.48], [0.06, 2.55, 40.53], [-3.14, 7.58, 40.52], [-0.37, 4.84, 40.51], [-2.66, 5.25, 40.5], [0.53, 5.76, 38.55], [-0.83, 1.59, 38.54], [-3.58, 4.37, 38.54], [-2.2, 8.46, 38.53], [-2.69, 5.3, 36.57], [-0.37, 4.8, 36.57], [-3.12, 7.59, 36.56], [0.11, 2.48, 36.55], [-2.24, 8.51, 34.61], [-3.63, 4.27, 34.65], [-0.88, 1.6, 34.63], [0.46, 5.59, 34.48], [0.04, 2.23, 32.59], [-2.92, 7.51, 32.55], [-0.58, 4.54, 32.5], [-2.88, 5.11, 32.58], [-0.19, 5.64, 30.51], [-6.46, 7.58, 30.58], [-0.88, 7.86, 31.11], [-2.04, 9.22, 29.58], [-3.37, 4.67, 53.53], [0.32, 5.51, 53.55], [-2.52, 8.29, 53.53], [-0.6, 1.84, 53.51]], "relaxed_positions_A": [[-7.36, 7.36, 6.93], [-5.52, 9.19, 7.04], [-5.52, 9.2, 9.49], [-3.68, 11.04, 9.4], [-3.68, 11.04, 12.13], [-5.52, 9.2, 12.13], [-5.52, 9.2, 14.73], [-7.36, 11.04, 14.73], [-7.36, 7.36, 17.33], [-5.52, 9.2, 17.33], [-5.52, 9.2, 19.93], [-3.68, 7.36, 19.93], [-7.36, 7.36, 22.53], [-5.52, 9.2, 22.53], [-5.56, 9.21, 25.11], [-3.66, 11.0, 25.13], [-3.81, 11.1, 27.65], [-5.58, 9.22, 27.49], [-7.36, 11.04, 6.93], [-5.52, 12.87, 7.04], [-9.2, 9.2, 9.49], [-7.36, 11.04, 9.4], [-7.36, 11.04, 12.13], [-5.52, 12.88, 12.13], [-9.2, 9.2, 14.73], [0.0, 0.0, 14.73], [-7.36, 11.04, 17.33], [-9.2, 9.2, 17.33], [-9.2, 9.2, 19.93], [-7.36, 7.36, 19.93], [-7.36, 11.04, 22.53], [-9.2, 9.2, 22.53], [-9.22, 9.22, 25.1], [-7.37, 11.05, 25.09], [-7.33, 11.0, 27.83], [-5.5, 12.86, 27.48], [-3.68, 3.68, 6.93], [-1.84, 5.51, 7.04], [-1.84, 5.52, 9.49], [-0.0, 7.36, 9.4], [0.0, 7.36, 12.13], [-1.84, 5.52, 12.13], [-1.84, 5.52, 14.73], [-3.68, 7.36, 14.73], [-3.68, 3.68, 17.33], [-1.84, 5.52, 17.33], [-1.84, 5.52, 19.93], [0.0, 3.68, 19.93], [-3.68, 3.68, 22.53], [-1.84, 5.52, 22.53], [-1.81, 5.51, 25.18], [0.0, 7.35, 25.24], [-3.63, 3.71, 27.72], [-2.03, 5.57, 27.55], [-3.68, 7.36, 6.93], [-1.84, 9.19, 7.04], [-5.52, 5.52, 9.49], [-3.68, 7.36, 9.4], [-3.68, 7.36, 12.13], [-1.84, 9.2, 12.13], [-1.84, 9.2, 14.73], [-3.68, 11.04, 14.73], [-3.68, 7.36, 17.33], [-5.52, 5.52, 17.33], [-1.84, 9.2, 19.93], [0.0, 7.36, 19.93], [-3.68, 7.36, 22.53], [-1.84, 9.2, 22.53], [-1.85, 9.21, 25.11], [-3.71, 7.36, 25.2], [-3.74, 7.39, 27.69], [-1.87, 9.16, 27.78], [-11.03, 11.04, 6.93], [-9.2, 12.87, 7.04], [-9.2, 12.88, 9.49], [3.68, 3.68, 9.4], [3.68, 3.68, 12.13], [1.84, 1.84, 12.13], [1.84, 1.84, 14.73], [0.0, 3.68, 14.73], [0.0, 0.0, 17.33], [1.84, 1.84, 17.33], [1.84, 1.84, 19.93], [-7.36, 11.04, 19.93], [0.0, 0.0, 22.53], [1.84, 1.84, 22.53], [-9.16, 12.86, 25.16], [0.02, 0.02, 25.17], [-10.9, 10.97, 27.77], [-9.2, 12.94, 27.59], [0.0, 3.68, 6.93], [1.84, 5.51, 7.04], [-1.84, 1.84, 9.49], [-0.0, 3.68, 9.4], [0.0, 3.68, 12.13], [1.84, 5.52, 12.13], [1.84, 5.52, 14.73], [0.0, 7.36, 14.73], [0.0, 3.68, 17.33], [-1.84, 1.84, 17.33], [1.84, 5.52, 19.93], [3.68, 3.68, 19.93], [0.0, 3.68, 22.53], [1.84, 5.52, 22.53], [-1.78, 1.82, 25.17], [0.01, 3.7, 25.2], [0.14, 3.65, 27.77], [-1.77, 1.8, 27.69], [-8.2, 10.83, 52.33], [-5.89, 10.32, 52.32], [-8.66, 13.11, 52.3], [-5.45, 8.0, 52.3], [-7.75, 14.03, 50.35], [-9.1, 9.88, 50.35], [-6.36, 7.13, 50.33], [-4.98, 11.23, 50.32], [-5.46, 8.06, 48.38], [-8.66, 13.09, 48.37], [-5.9, 10.35, 48.36], [-8.19, 10.77, 48.35], [-5.01, 11.28, 46.41], [-6.37, 7.11, 46.4], [-9.12, 9.89, 46.39], [-7.73, 13.98, 46.38], [-8.22, 10.82, 44.43], [-5.9, 10.32, 44.42], [-8.65, 13.11, 44.41], [-5.43, 8.0, 44.41], [-7.75, 14.03, 42.45], [-9.11, 9.86, 42.45], [-6.34, 7.12, 42.44], [-4.96, 11.21, 42.43], [-5.45, 8.05, 40.48], [-8.65, 13.07, 40.47], [-5.88, 10.33, 40.46], [-8.17, 10.75, 40.46], [-4.98, 11.26, 38.5], [-6.34, 7.08, 38.5], [-9.09, 9.87, 38.49], [-7.71, 13.96, 38.48], [-8.19, 10.79, 36.53], [-5.88, 10.3, 36.52], [-8.62, 13.08, 36.51], [-5.4, 7.97, 36.5], [-7.7, 14.04, 34.61], [-9.05, 9.94, 34.49], [-6.26, 7.13, 34.48], [-4.9, 11.27, 34.5], [-5.32, 8.1, 32.48], [-8.57, 13.31, 32.54], [-5.79, 10.44, 32.48], [-8.1, 10.95, 32.51], [-5.37, 11.62, 30.46], [-1.63, 1.96, 29.64], [-9.16, 10.34, 30.55], [3.39, 4.01, 31.08], [-8.88, 10.16, 53.48], [-5.18, 11.0, 53.5], [-8.03, 13.78, 53.48], [-6.11, 7.34, 53.46], [-2.68, 5.31, 52.33], [-0.37, 4.81, 52.32], [-3.15, 7.6, 52.3], [0.07, 2.48, 52.3], [-2.24, 8.52, 50.35], [-3.59, 4.36, 50.35], [-0.84, 1.61, 50.33], [0.54, 5.71, 50.32], [0.06, 2.54, 48.38], [-3.14, 7.57, 48.37], [-0.38, 4.83, 48.36], [-2.67, 5.25, 48.35], [0.51, 5.77, 46.41], [-0.85, 1.59, 46.4], [-3.6, 4.38, 46.39], [-2.21, 8.47, 46.38], [-2.7, 5.3, 44.43], [-0.38, 4.81, 44.42], [-3.13, 7.59, 44.41], [0.09, 2.48, 44.41], [-2.24, 8.51, 42.45], [-3.6, 4.34, 42.45], [-0.83, 1.6, 42.44], [0.56, 5.69, 42.43], [0.07, 2.53, 40.48], [-3.13, 7.55, 40.47], [-0.36, 4.82, 40.46], [-2.66, 5.23, 40.46], [0.54, 5.74, 38.5], [-0.82, 1.57, 38.5], [-3.57, 4.35, 38.49], [-2.19, 8.44, 38.48], [-2.68, 5.27, 36.53], [-0.36, 4.78, 36.52], [-3.11, 7.56, 36.51], [0.12, 2.46, 36.5], [-2.25, 8.47, 34.54], [-3.64, 4.23, 34.6], [-0.85, 1.57, 34.57], [0.48, 5.56, 34.44], [0.08, 2.24, 32.53], [-2.94, 7.46, 32.48], [-0.56, 4.53, 32.47], [-2.89, 5.06, 32.53], [-0.22, 5.62, 30.45], [-6.63, 7.4, 30.62], [-0.92, 7.84, 31.08], [-1.93, 9.31, 29.51], [-3.36, 4.64, 53.48], [0.33, 5.48, 53.5], [-2.51, 8.26, 53.48], [-0.59, 1.82, 53.46]], "largest_force_eV_per_A": 0.073}, "notes_on_the_results": {"warnings": ["r²SCAN all but closes PrN's gap, so its edges are less sure.", "Alone, the slab of Si₃Ge has states deep in its gap, as a face that isn't fully reconstructed does. Its bare levels, the dipole and the work may therefore be far from a real surface's, and so may the line-up where the crystals hardly bond.", "In r²SCAN's narrower gaps the two crystals' bands overlap, so charge that passes between them may make the offsets too small.", "The joined cell has rearranged, moving an atom of Si in Si₃Ge by 1.4 Å, and another search could end elsewhere."]}, "run_times": ["structure search with the learned potential PET-MAD and D3 (212 atoms): 392 s on 16 vCPUs (AMD EPYC).", "r²SCAN+rVV10 potentials and edges of a bulk crystal in our DFT code, 2 runs (2 to 4 atoms): 4 s each on 16 vCPUs (AMD EPYC).", "HSE06 band edges of a bulk crystal in our DFT code (2 atoms): 28 s on 16 vCPUs (AMD EPYC).", "HSE06 band edges of a bulk crystal in our DFT code (4 atoms): 7 s on 16 vCPUs (AMD EPYC).", "r²SCAN+rVV10 relaxation of a slab in our DFT code, 3 runs (104 to 212 atoms): 267 to 4,339 s each on 16 vCPUs (Intel Xeon).", "r²SCAN+rVV10 single point of a slab in our DFT code, 3 runs (104 to 212 atoms): 56 to 626 s each on 16 vCPUs (Intel Xeon)."]}